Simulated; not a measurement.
{"property": "nucleation of a metal on a surface: a small cluster, flat against heaped", "metal": "Pd", "atoms": 5, "substrate": "θ-TaN(0001), with a full layer of NH in the places of the next N", "series": ["Pd clusters on θ-TaN(0001), with a full layer of NH in the places of the next N, by the number of atoms", "Clusters of 5 atoms on θ-TaN(0001), with a full layer of NH in the places of the next N, by the metal", "Clusters of 5 Pd atoms, by the substrate"], "slab": "The slab was cut from the bulk crystal, with 7 atomic layers, and Ta outermost on both sides before its top was covered. The lowest 3 are held at the bulk's places. Its cell has 108 atoms. θ-TaN has the structure of WC, and isn't the usual hexagonal phase, ε. Barrier films are mostly cubic or amorphous. The full, ordered layer is an idealised ending.", "method": "Plane-wave PAW DFT, with a dipole correction, a 3×3 k-mesh and 0.15 eV of Gaussian smearing, from which the energies are extrapolated to none. PBEsol (cutoff 510 eV) chose the structures. r²SCAN+rVV10 (510 eV) and RPBE (510 eV) relaxed those again wherever they give a value, with no wider search. All are on r²SCAN+rVV10's lattice. In the DFT code each final energy had a search for lower electronic states with collinear spins, which doesn't try every magnetic order. There is no spin–orbit, zero-point or thermal term, and no vibrations were calculated. The free atom is in each method's lowest state, which needn't be the real atom's.", "search": "The learned potentials PET-MAD-S v1.6.0 and PET-OMat-S v1.0.0 (with D3) and a third one relaxed 550 random, grown and altered starts, some of them as deep as the lone adatom, and any that split or came within 4.3 Å of its periodic image was dropped. PBEsol at 450 eV on a 2×2 k-mesh shifted off Γ began to relax 30 of their low structures, and went on with 10, of which 4 had the full settings. A potential also chose some of the relaxations' steps, but every structure here ends on DFT's own forces (at most 0.06 eV/Å, or 0.08 in the other relaxed methods).", "definitions": "A cluster is heaped if an atom sits on top of others, or stands over 1.2 Å above one and clearly further from the slab, so an upright one counts. Any other is called flat, and can be tilted, puckered or even three-dimensional. Either may be a saddle. One under which a bond of the slab has parted counts apart, as reacted. Reactions, alloying and defects weren't searched for. But for their difference, the energies are of the lower of flat and heaped, and a positive binding is a gain.", "known_errors": "This method missed our own marks against measurements. In r²SCAN+rVV10, dimers' binding on metals had a median error of 47% (0.09 eV; always guessing the measured median gives 34%), too strong in 6 of 14, with the right sign in 10 of 11 changes over 0.1 eV. Lone atoms' binding, nearly all on metals, had a median error of 26% (0.53 eV; always guessing the measured median gives 15%), too strong in 21 of 26, with the right sign in 48 of 62 changes over 0.1 eV. Whether the flat cluster of six is the lower gave the observed wetting in 50 of 59 pairs, and wrongly said 'wets' in 9 and 'does not wet' in 0, while guessing that metals alone are wetted gets 50. No nitride, silica or passivated face was among these. A search of twice the effort from another seed, on 25 random pairs of this sort, ended over 0.1 eV lower for 8 of 129 structures and as much higher for 1 (by at most 1.2 eV, or 11% of that one's binding against free atoms). It found 6 forms that the first hadn't, and missed 3. With a denser mesh (and a metal one layer thicker) or a wider sheet, the binding per atom of 12 clusters of four against free atoms moved by at most 0.09 eV (2%). Heaped less flat moved by at most 0.11 eV (10% of its mean size), but for one case whose new search missed the lowest heap, by 2.0 eV.", "doubts": ["Bulk Pd is magnetic in r²SCAN+rVV10 and RPBE, which the real metal isn't.", "Some of these results are doubtful; see the notes after them."], "energies_eV": {"heaped less flat, for the whole cluster (positive if flat is lower)": {"PBEsol": -1.74, "r²SCAN+rVV10": -1.56}, "binding per atom, against lone adatoms": {"PBEsol": 1.18, "r²SCAN+rVV10": 1.1, "RPBE": 1.21}, "binding of the last atom, against a lone adatom": {"PBEsol": 1.68, "r²SCAN+rVV10": 1.49, "RPBE": 1.27}, "energy per atom over the bulk metal": {"PBEsol": 1.95, "r²SCAN+rVV10": 1.97, "RPBE": 1.54}, "binding per atom, against free atoms": {"PBEsol": 2.49, "r²SCAN+rVV10": 2.47, "RPBE": 1.55}, "binding against two clusters, of 3 and 2 atoms": {"PBEsol": 2.78, "r²SCAN+rVV10": 2.84, "RPBE": 2.47}}, "agreement_on_the_sign": {"heaped less flat, for the whole cluster (positive if flat is lower)": "all 2 methods agree", "binding per atom, against lone adatoms": "all 3 methods agree"}, "changes_of_form": ["In RPBE the flat cluster became heaped."], "structures_in_PBEsol": {"surface_cell_ang": [[10.15, 0.0], [-5.07, 8.79]], "flat": {"shape": "planar", "raised_atoms": 0, "distances_between_neighbours_ang": [2.53, 2.53, 2.53, 2.53, 2.57, 2.6, 2.61], "each_atom's_nearest_in_the_slab_ang": ["H 2.01", "H 2.01", "H 2.01", "H 1.93", "H 1.93"], "heights_over_the_clean_slab's_highest_atom_but_H_ang": [3.03, 3.03, 3.02, 2.96, 2.97], "largest_move_of_a_slab_atom_but_H_ang": 0.04, "bader_charge_e": -0.44, "atoms'_Hirshfeld_moments_muB": [0.2, 0.2, 0.3, 0.2, 0.2], "moment_of_the_cell_muB": 1.4, "work_function_eV": 4.63, "binding_within_the_cluster_lifted_off_and_frozen_eV": 9.03, "binding_of_that_frozen_cluster_to_the_slab_eV": 1.69, "distance_to_its_periodic_image_ang": 5.7, "atoms_from_its_middle_ang": ["Pd 0.43 -1.80 0.03", "Pd -1.79 -0.50 0.03", "Pd 0.47 0.80 0.02", "Pd -1.74 2.03 -0.04", "Pd 2.62 -0.53 -0.04"], "nearest_slab_atoms_ang": ["H 2.80 -0.75 -1.94", "H -2.07 2.06 -1.94", "H 0.37 0.67 -1.98", "H -2.04 -0.67 -1.96", "H 0.42 -2.09 -1.96", "N -2.14 2.17 -3.02", "N 2.93 -0.76 -3.02", "N 0.40 0.71 -3.04", "N -2.15 -0.75 -3.02", "N 0.41 -2.23 -3.02", "H 0.34 3.53 -1.98", "H 2.87 2.07 -1.98"]}, "heaped": {"shape": "three-dimensional", "raised_atoms": 3, "distances_between_neighbours_ang": [2.54, 2.55, 2.55, 2.57, 2.6, 2.61, 2.62, 2.72, 2.76], "each_atom's_nearest_in_the_slab_ang": ["H 2.47", "H 3.00", "H 3.31", "H 2.01, H 2.16, N 2.22, N 2.54", "N 2.09, H 2.17, H 2.27, H 2.40, N 2.40"], "heights_over_the_clean_slab's_highest_atom_but_H_ang": [3.37, 3.67, 4.04, 1.74, 1.68], "largest_move_of_a_slab_atom_but_H_ang": 0.09, "bader_charge_e": 0.01, "atoms'_Hirshfeld_moments_muB": [0.2, 0.2, 0.1, 0.1, 0.0], "moment_of_the_cell_muB": 0.7, "work_function_eV": 4.13, "binding_within_the_cluster_lifted_off_and_frozen_eV": 10.41, "binding_of_that_frozen_cluster_to_the_slab_eV": 2.05, "distance_to_its_periodic_image_ang": 7.3, "atoms_from_its_middle_ang": ["Pd -1.30 -0.64 0.47", "Pd 1.26 -0.25 0.77", "Pd -0.45 1.67 1.14", "Pd 0.31 -1.75 -1.16", "Pd 0.18 0.97 -1.22"], "nearest_slab_atoms_ang": ["H 1.40 -3.29 -1.88", "N 1.11 0.05 -2.85", "H -1.67 -1.31 -1.87", "H -1.80 1.55 -1.89", "N 1.14 -2.94 -2.84", "H 1.88 -0.20 -2.17", "H 1.17 3.06 -1.85", "N -1.48 1.51 -2.88", "N -1.50 -1.46 -2.90", "N 1.14 3.01 -2.88", "Ta 0.27 1.51 -4.11", "Ta 0.26 -1.43 -4.10", "H -1.42 -4.32 -1.88"]}}, "lone_adatom": {"binding_against_the_free_atom_eV": {"PBEsol": 1.31, "r²SCAN+rVV10": 1.37, "RPBE": 0.34}, "in_PBEsol": {"each_atom's_nearest_in_the_slab_ang": ["H 2.10, H 2.13, H 2.13, N 2.31, N 2.45, N 2.46"], "heights_over_the_clean_slab's_highest_atom_but_H_ang": [1.65], "largest_move_of_a_slab_atom_but_H_ang": 0.09, "bader_charge_e": 0.04, "atoms'_Hirshfeld_moments_muB": [0.0], "moment_of_the_cell_muB": 0.0, "work_function_eV": 3.11}}, "free_atom's_unpaired_electrons": {"PBEsol": 0.0, "r²SCAN+rVV10": 0.0, "RPBE": 0.0}, "bulk_metal_cohesive_energy_eV": {"PBEsol": 4.44, "r²SCAN+rVV10": 4.44, "RPBE": 3.09}, "clean_slab_in_PBEsol": {"work_function_eV": 2.85}, "other_runs": "Those of the lone adatom, the clean slab and the other references are in this pair's record of two atoms, and each smaller cluster's in its own.", "notes_on_the_results": {"doubts": ["The flat cluster rests on top of the surface's caps, 1.3 Å higher than the foot of the heaped one, which reaches between them, so heaped less flat isn't a preference of shape. Starts at the lone adatom's depth left no lower intact flat one, though a flat one between them may have been missed.", "The lone adatom is only metastable. A separate search found one that stretches or opens a bond of the surface, and is more strongly bound by 0.28 eV in r²SCAN+rVV10 (17% of its binding) and 0.34 eV in RPBE (50% of its binding).", "With 2 Pd a reacted structure lies lower in PBEsol, so the intact ones that the energies use are only metastable.", "The program questioned the state or energy of the lone adatom in r²SCAN+rVV10 (lower_energy_magnetic_state), the flat cluster of 4 in r²SCAN+rVV10 (lower_energy_magnetic_state), the heaped cluster of 4 in r²SCAN+rVV10 (lower_energy_magnetic_state), the flat cluster in r²SCAN+rVV10 (lower_energy_magnetic_state), the heaped cluster in r²SCAN+rVV10 (lower_energy_magnetic_state) and the clean slab in r²SCAN+rVV10 (lower_energy_magnetic_state).", "The clean slab is magnetic in r²SCAN+rVV10, which may be an artefact, and the energies there include whatever of that magnetism the metal quenches."]}, "run_times": ["relaxations with a learned potential, and not DFT, 4 runs (113 atoms): 2 to 32 s each on one shared H100.", "search for a cluster's structures on the learned potential PET-MAD-S v1.6.0 (113 atoms): 653 s on 8 vCPUs (AMD EPYC).", "search for a cluster's structures on the learned potential PET-OMat-S v1.0.0 (113 atoms): 561 s on 8 vCPUs (AMD EPYC).", "PBEsol points of a first look at a cluster, in the DFT code, 7 runs (113 atoms): 137 to 479 s each on 8 vCPUs (AMD EPYC, Intel Xeon).", "PBEsol points of a first look at a cluster (first steps chosen on PET-MAD-S v1.6.0, corrected to them), in the DFT code, 8 runs (113 atoms): 126 to 385 s each on 8 vCPUs (AMD EPYC, Intel Xeon).", "PBEsol points of a first look at a cluster (first steps chosen on PET-OMat-S v1.0.0, corrected to them), in the DFT code, 15 runs (113 atoms): 126 to 488 s each on 8 vCPUs (AMD EPYC, Intel Xeon).", "PBEsol points that relax a cluster (first steps chosen on PET-OMat-S v1.0.0, corrected to them), in the DFT code (113 atoms): 702 s on 8 vCPUs (AMD EPYC).", "PBEsol points that relax a cluster (first steps chosen on PET-MAD-S v1.6.0, corrected to them), in the DFT code, 3 runs (113 atoms): 215 to 498 s each on 8 vCPUs (AMD EPYC, Intel Xeon).", "PBEsol points that relax a cluster, with the search for lower states (first steps chosen on PET-OMat-S v1.0.0, corrected to them), in the DFT code (113 atoms): 1,378 s on 32 vCPUs (Intel Xeon).", "PBEsol points that relax a cluster, with the search for lower states, in the DFT code, 2 runs (113 atoms): 1,018 to 3,279 s each on 32 vCPUs (AMD EPYC, Intel Xeon).", "PBEsol points that relax a cluster, with the search for lower states (first steps chosen on PET-MAD-S v1.6.0, corrected to them), in the DFT code, 2 runs (113 atoms): 521 to 1,889 s each on 32 vCPUs (AMD EPYC, Intel Xeon).", "search for a cluster's structures at the lone adatom's depth, on the learned potential PET-MAD-S v1.6.0 (113 atoms): 253 s on 16 vCPUs (AMD EPYC).", "search for a cluster's structures at the lone adatom's depth, on the learned potential PET-OMat-S v1.0.0 (113 atoms): 148 s on 16 vCPUs (Intel Xeon).", "r²SCAN+rVV10 points that relax a cluster, with the search for lower states (first steps chosen on PET-MAD-S v1.6.0, corrected to them), in the DFT code (113 atoms): 6,958 s on 32 vCPUs (Intel Xeon).", "RPBE points that relax a cluster, with the search for lower states (first steps chosen on PET-MAD-S v1.6.0, corrected to them), in the DFT code (113 atoms): 1,766 s on 32 vCPUs (AMD EPYC).", "PBEsol single points of a cluster lifted off its slab, with the search for lower states, in the DFT code, 2 runs (5 atoms): 67 to 95 s each on 8 vCPUs (AMD EPYC 9755, Intel Xeon).", "r²SCAN+rVV10 points that relax a cluster, with the search for lower states, in the DFT code (113 atoms): 2,564 s on 32 vCPUs (AMD EPYC).", "RPBE points that relax a cluster, with the search for lower states, in the DFT code (113 atoms): 1,098 s on 32 vCPUs (AMD EPYC)."]}